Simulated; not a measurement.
{"formula": "FrGaH3", "space_group": "C2/m", "property": "band gap", "method": {"name": "HSE06, without phonons or spin–orbit coupling, but for the values that name the coupling", "program": "dft", "known_error": "In our tests on 150 semiconductors to which it gave 1 to 4 eV, HSE06 missed the measured gap by 0.3 eV on average, and was up to about 1 eV too narrow in ionic ones."}, "notes": ["HSE06's band edges were sought on its k-mesh, at points where the ground state's bands lie at or near their edges, and where its own levels pointed to a narrower gap. So a place that symmetry doesn't fix is usually taken from those bands, and is only rough.", "The change that spin–orbit coupling makes to the gap is from HSE06 made self-consistent with it.", "Coordinates of k are in the reciprocal axes of the conventional cell.", "The remaining notes are on the crystal's structure and ground state.", "Nearly all the compounds of Fr from which the hull is built are copies of like elements' compounds, so a missing competing phase is likelier than usual."], "values": {"band_gap_eV": 3.76, "gap_type": "indirect", "valence_top_at": "zone-boundary point k = (1, 0, 0)", "conduction_bottom_at": "near k = (0.6, 0, −0.17)", "least_direct_gap_eV": 3.84, "least_direct_gap_at": "near k = (0.68, 0, −0.17)", "band_gap_with_spin_orbit_eV": 3.75, "least_direct_gap_with_spin_orbit_eV": 3.83}, "structure": {"cell": {"a": 12.854, "b": 6.144, "c": 5.316, "beta": 98.49}, "sites": [["Fr", "4i", 0.1472, 0, 0.2905], ["Ga", "4i", 0.4175, 0, 0.0884], ["H", "4i", 0.3148, 0, 0.8701], ["H", "8j", 0.1016, 0.2895, 0.7449]], "relaxed_in": "r²SCAN", "starting_structure": "a guess, made by putting other elements into another crystal's structure, with its cell estimated from like compounds, by learned potentials and a fit to DFT's volumes"}, "ground_state": {"method": "r²SCAN", "program": "dft", "energy_above_hull_meV_per_atom": 0, "band_gap_eV": 3.38, "band_gap_with_spin_orbit_eV": 3.38, "magnetic_order": "none"}, "notes_on_the_results": {"notes": ["The remaining notes are on the crystal's structure and ground state.", "The crystal's relaxation began in space group P-1 with 10 atoms in the primitive cell, and ended within 0.03 Å of the higher symmetry of space group C2/m."]}, "run_times": {"this_property": ["HSE06 single point with band energies, 2 runs (10 atoms): 9 s (36 k-points, bands at 8 k-points) and 11 s (24 k-points, bands at 2 k-points) on 16 vCPUs.", "HSE06+SOC single point with band energies (10 atoms, 24 k-points, bands at 2 k-points): 5.7 min on 32 vCPUs (Intel Xeon).", "Together these used 3.1 vCPU-hours."]}}